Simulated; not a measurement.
{"property": "local vibrational modes of a defect", "host": "zinc-blende ZnSe", "formula": "ZnSe", "defect": "In on a site of Zn paired with an interstitial H", "symbol": "In_Zn–H_i", "charge": "0", "space_group_of_the_host": "F-43m", "series": ["Local modes of an interstitial H paired with another defect, in zinc-blende ZnSe", "Local modes of In_Zn–H_i in zinc-blende ZnSe, by charge", "Local modes of In_Zn–H_i(0) across hosts"], "method": "Every value is calculated by DFT, and not measured, in the plane-wave PAW program VASP 6.6.1, and is in the meta-GGA r²SCAN unless it's under another method's name. The cell has 64 sites, on the lattice of r²SCAN in our DFT code, with a shifted 2×2×2 k-mesh, a cutoff of 500 eV and the PAW files H_GW, In_d, Se_GW and Zn_GW. Each run began with a rough one in PBEsol. The form and spin that it starts from were the lowest at this charge in HSE06, in a search of many sites, shapes and spins in our DFT code, on an earlier build, in which this charge is stable for some Fermi levels. That leaves out states whose carrier spreads into the host's bands. Such a search misses a lower form in about 4% of cases. r²SCAN relaxed that start, and moved the light atom (H#1) by ±0.02 Å along three axes. The other force constants began as the perfect supercell's in r²SCAN, with guessed springs for new bonds. Those that a local mode needs were then calculated, by further moves along it, until at least 95% of it lay along calculated moves. That analysis is by our own code. To compare methods, r²SCAN, the screened hybrid HSE06 and the GGAs PBEsol and RPBE were each set to relax the defect in a cell of 64 sites with one k-point, and to move it there along the highest of those modes, up to three (only the highest of a degenerate set), allowing for a small change in their shape. All keep that one lattice. Each method's own would change its values. A stretch's anharmonic levels solve Schrödinger's equation on r²SCAN's curve along that mode alone. That leaves out its coupling to bends, rotation and the neighbours' own motion, which matters most for H between two atoms or in a strong hydrogen bond. There is no dispersion term, spin–orbit coupling, temperature or zero-point expansion of the lattice.", "lab_check": "For modes of H, r²SCAN passed a check against 43 measured lines, mostly stretches, in Si, Ge, III–V and II–VI compounds and oxides. Taking the anharmonic fundamental where one is given, it was 3.3% off on average and 12% at worst, and its changes between defects in one host were 15% off, with the right sign in all 61 that were over 3%. Ten of those stretches have only a harmonic value, which was 5% too high on average. With the same anharmonic shifts, HSE06 was about 4% off (mostly too high), PBEsol 6% (mostly too low) and RPBE 3%. Over both H and heavier atoms, 45 isotope shifts were 4.6% off. Most of the measured lines were read in abstracts, reviews and tables, and no mode in a gap of the host's bands was among them.", "known_error": "No larger cell was tried in this host. In silicon, a cell of this size with this k-mesh mostly gave wavenumbers up to 3% lower than one of 216 sites, and another structure for H beside Pt or Ag. Harder PAW files at 950 eV changed 115 defects' modes by 0.5% on average and 7% at most. Moving every atom changed three defects' by at most 0.2%. A mode near a band's edge can count as local in one cell and not in another, and one can be missed if it's weakly localised, above all in a gap, or if it lies mostly on a displaced neighbour. Under 1,000 cm⁻¹ HSE06's values, which come from its forces, are now and then rough. ", "definitions": "A local mode here lies outside the perfect crystal's phonon bands (over 1% above their top, or in a gap and 2.5% clear of them), and has at least 30% of its kinetic energy on the light atoms and their neighbours. The defect's other atoms may have modes of their own, which are given apart, and only where they were calculated and lie over 2% above the bands. The point group is that of the atoms within about 3 Å of the defect, to 0.05 Å. Modes that it makes degenerate are given as one, at their mean, since the cell's shape and its k-points can split them, and can lower the point group too. Wavenumbers are harmonic unless they're called anharmonic, and are for each element's commonest isotope. Whether a mode shows in infrared absorption or Raman scattering isn't calculated. A light atom's force constants and own wavenumbers are with every other atom held, along its three principal axes, and aren't lines of a spectrum. Its quartiles are those of the wavenumbers among which its kinetic energy along that axis is shared once all atoms move. Inside the host's bands these are rough, since they rest mostly on the perfect crystal's force constants, and are no sharp lines. A small v is a vacancy.", "structure_in_r²SCAN": {"shape": "One H lies between the sites, with 1 In at 1.81 Å, 3 Zn at 2.45 to 2.47 Å and 3 Se at 2.91 to 2.92 Å. One In lies 0.56 Å from a 4-fold site of Zn, with 1 H at 1.81 Å and 4 Se at 2.62 to 2.85 Å. Those two atoms are 1.81 Å apart.", "point_group": "C3v", "atoms_Å": {"H#1": "0.000 0.000 0.000", "In#2": "-1.042 -1.042 1.047"}, "largest_force_left_eV/Å": 0.006}, "electrons_in_r²SCAN": {"net_spin_μB": 0, "least_gap_within_one_spin_at_the_k_point_eV": 2.65, "energies_of_other_net_spins_above_it_unrelaxed_with_64_sites_and_one_k_point_eV": {"2 μB": 2.64}}, "top_of_the_host's_phonon_bands_in_r²SCAN": "248 cm⁻¹, from the force constants of a perfect cell of 216 sites. Those lack the long-range field of the longest longitudinal optical waves, which may lie higher, or in a gap. Without that field a gap among the optical bands can also close, and a mode in it then isn't listed.", "local_modes": [{"r²SCAN_wavenumber_cm⁻¹": 1517, "degeneracy": 1, "lies": "511% above the host's phonon bands", "motion": "It mainly stretches In#2–H#1.", "shares_of_its_kinetic_energy": {"H#1": 0.99}, "moves_for_a_longest_of_1": {"H#1": "0.58 0.58 -0.58"}, "changes_of_bonds_with_those_moves": {"H#1–In#2": 1.01}, "direction_of_H#1's_move": "0° from a ⟨111⟩ direction", "isotopes_in_r²SCAN": [{"change": "D in place of H at H#1", "wavenumber_cm⁻¹": 1077, "shift_cm⁻¹": -440.3, "ratio_of_H's_to_D's": 1.409}], "anharmonic_in_r²SCAN": {"fundamental_cm⁻¹": 1480, "change_from_the_harmonic_%": -2.4, "first_overtone_cm⁻¹": 2925, "fundamental_with_D_cm⁻¹": 1058, "ratio_of_H's_to_D's": 1.399, "change_in_In#2–H#1_in_Å_and_energy_in_eV": ["-0.379 1.064", "-0.190 0.199", "0.000 0.000", "0.190 0.122", "0.379 0.398", "0.569 0.749"], "notes": ["Of the terms that are left out, the neighbours' giving way to its mean pull would by itself lower it by roughly 2%."]}, "by_method_with_64_sites_and_one_k_point_cm⁻¹": {"r²SCAN": 1522, "HSE06": 1518, "PBEsol": 1427, "RPBE": 1466}, "methods'_range_as_%_of_their_mean": 6.4}, {"r²SCAN_wavenumber_cm⁻¹": 689, "degeneracy": 2, "split_in_this_cell_into_cm⁻¹": [689, 689], "lies": "177% above the host's phonon bands", "motion": "H#1 moves across its bond to In#2: a bend, or wag.", "shares_of_its_kinetic_energy": {"H#1": 0.98}, "isotopes_in_r²SCAN": [{"change": "D in place of H at H#1", "wavenumber_cm⁻¹": 492, "shift_cm⁻¹": -196.9, "ratio_of_H's_to_D's": 1.4}], "by_method_with_64_sites_and_one_k_point_cm⁻¹": {"r²SCAN": 703, "HSE06": 695, "PBEsol": 662, "RPBE": 670}, "methods'_range_as_%_of_their_mean": 6.0}], "light_atoms_in_r²SCAN": [{"atom": "H#1", "neighbours_Å": {"In#2": 1.808}, "principal_axes": [{"axis": "-0.58 -0.58 0.58", "force_constant_eV/Å²": 8.47, "own_wavenumber_cm⁻¹": 1512, "quartiles_cm⁻¹": [1520, 1520, 1520]}, {"axis": "-0.63 -0.14 -0.77", "force_constant_eV/Å²": 1.73, "own_wavenumber_cm⁻¹": 683, "quartiles_cm⁻¹": [690, 690, 690]}, {"axis": "-0.52 0.80 0.28", "force_constant_eV/Å²": 1.73, "own_wavenumber_cm⁻¹": 683, "quartiles_cm⁻¹": [690, 690, 690]}], "harmonic_zero_point_energy_saved_by_D_meV": 52}], "bonds_by_method_with_64_sites_and_one_k_point_Å": {"H#1–In#2": {"r²SCAN": 1.802, "HSE06": 1.806, "PBEsol": 1.818, "RPBE": 1.817}}, "host_crystal": {"primitive_cell_Å": ["2.8333 -2.8333 0.0000", "-2.8333 0.0000 -2.8333", "2.8333 2.8333 0.0000"], "supercell_matrices": {"64 sites": [[-2, 0, 2], [-2, 0, -2], [-2, -4, -2]]}}, "run_times": ["r²SCAN relaxation, force constants and local modes, in VASP, in the small cell, on a 2×2×2 k-mesh (65 atoms): 3,460 s on 32 vCPUs (AMD EPYC).", "r²SCAN relaxation and displacements, in VASP, in the small cell (65 atoms): 1,151 s on 16 vCPUs (Intel Xeon).", "HSE06 relaxation and displacements, in VASP, in the small cell (65 atoms): 1,514 s on 32 vCPUs (AMD EPYC).", "PBEsol relaxation and displacements, in VASP, in the small cell (65 atoms): 465 s on 16 vCPUs (AMD EPYC).", "RPBE relaxation and displacements, in VASP, in the small cell (65 atoms): 328 s on 16 vCPUs (AMD EPYC).", "r²SCAN single point at another spin, in VASP, in the small cell (65 atoms): 251 s on 32 vCPUs (AMD EPYC)."]}